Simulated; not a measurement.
{"material": "Pmmn CuTe(001) on Pbca HfO₂(001)", "family": "metals on semiconductors and insulators", "design": {"substrate": "HfO2 Pbca", "film": "CuTe", "fit": 1}, "method": "One abrupt interface between two stoichiometric slabs in vacuum, at 0 K, with the film strained to the substrate. Indices are on the axes of each space group's standard setting. Each crystal was relaxed beforehand in r²SCAN+rVV10 in VASP. The learned potential PET-MAD ranked its faces and endings, and with D3 chose the arrangement, and but for magnetic metals and some other magnets set the film's thinning and inner displacements and each slab's far face, which DFT holds as they are. r²SCAN+rVV10 in our DFT code (PAW, 480 eV, dipole correction) relaxed up to 6 Å on each side of the interface, and the same atoms of each slab alone, for up to three pairs of endings. The values are those of the pair with the highest work of separation less the cost of its two cuts, which is the potential's less what the bare slabs gain in DFT. Band edges are those of the unstrained bulk crystals in HSE06, plus any spin–orbit shift from r²SCAN in VASP, lined up by the atoms' potentials in each slab's middle, and followed to the interface along any field there.", "check_against_measurements": {"summary": "The barriers were compared with published measurements on 249 pairs, whatever face was measured and with a pair's two barriers related by its measured gap, and were 0.45 eV off for electrons and 0.53 for holes (root mean square), with the largest misses on wide gaps. Their differences between two substrates under one metal beat predicting none, though for electrons only narrowly without the gaps of over 5 eV, but those between two metals on one substrate didn't: they were 0.44 eV off against 0.38, though 70% of those measured at 0.2 eV or more had the right sign. The works were compared with those of 62 pairs, mostly from liquid drops on ceramics or glass and then raised by 28% (the median by which the solid metals' calculated surface energies exceed their liquids' measured surface tensions), and were 0.76 J/m² too high on average, most of all on nitrides, SiC and diamond, and their differences were worse than predicting none (1.04 against 0.54 J/m²). The dipole is unchecked. Where two metals' barriers were calculated to differ by 0.65 eV or more, the measured difference was typically a third of that, so a ranking of metals is the calculation's, and may not hold in real contacts. The 25 electron barriers that were calculated at 0.6 eV or less, with 1.5 eV or more for holes, were 0.5 eV too low on average. About a fifth of the library was added after this comparison: most of its magnets, ordered alloys and semimetals, every crystal of over 24 atoms, and those with Pr, Nd or a noble gas. Eleven electron barriers with those metals, seven of them Cr's, were then 0.77 eV off, or 0.43 without Cr on BN, which was 2.2 eV too low. Three more were stopped unfinished.", "properties": {"electron barrier": {"bar": "missed, with an error in a change of substrate of 0.63 eV, against a bar of 0.40 and 1.31 for predicting no change", "least_change_taken_as_resolved": "0.65 eV"}, "hole barrier": {"bar": "missed, with an error in a change of substrate of 0.80 eV, against a bar of 0.40 and 1.71 for predicting no change", "least_change_taken_as_resolved": "0.8 eV"}}, "failed": {"a barrier's change between two metals on one substrate": "an error of 0.44 eV, against a bar of 0.40 and 0.38 for predicting no change", "work of separation": "an error in a change of 1.04 J/m², against a bar of 0.45 and 0.54 for predicting no change"}}, "warnings": ["Nothing tests how far the two crystals would react in time, or whether this interface could be grown. Other faces, endings or oxygen contents can give very different values."], "caution": "Some of these results are doubtful; see the notes after them.", "substrate": {"formula": "HfO2", "space_group": "Pbca", "lattice_lengths_A": [5.037, 9.968, 5.214], "face": "(001)", "cells_in_the_ending": 1, "outer_planes_before_relaxing": "O₂, O₂ at 0.6 Å, Hf₂ at 1.1 Å, Hf₂ at 1.4 Å (the cut goes through a plane of O₄, and leaves it partly filled, with O₂)", "on_the_relaxed_bare_face": "each element's outermost atom lies at a depth of 0.0 Å for O and 1.0 Å for Hf", "hse06_gap_eV": 6.01, "r2scan_rvv10_gap_without_spin_orbit_coupling_eV": 4.88, "spin_orbit_coupling_included": true, "bare_ionisation_energy_eV": 9.21, "bare_electron_affinity_eV": 3.2}, "film": {"formula": "CuTe", "space_group": "Pmmn", "lattice_lengths_A": [3.195, 3.984, 7.101], "face": "(001)", "cells_in_the_ending": 1, "outer_planes_before_relaxing": "Te, Cu at 1.7 Å, Cu at 2.2 Å", "on_the_relaxed_bare_face": "each element's outermost atom lies at a depth of 0.0 Å for Te and 1.6 Å for Cu", "note": "The lattice lengths are the unstrained crystal's, and the bare levels the strained film's.", "bare_work_function_eV": 4.52}, "fit": "8 cells of CuTe(001) on 2 of HfO₂(001), with [110] along [100], in 100.4 Å² and 232 atoms; the film is strained by +1.1% and −2.5% in the plane and +0.5% along its normal", "values": {"electron_barrier_eV": 1.74, "hole_barrier_eV": 4.27, "work_of_separation_J_per_m2": 0.32, "shortest_distance_across_A": 3.17, "interface_dipole_eV": -0.41}, "standard_errors": {}, "definitions": {"electron_barrier_eV": "The substrate's conduction edge less the Fermi level.", "hole_barrier_eV": "The Fermi level less the substrate's valence edge.", "work_of_separation_J_per_m2": "The energy to part the interface into two relaxed slabs, with the film still strained.", "shortest_distance_across_A": "The shortest distance between an atom of the substrate and one of the film.", "interface_dipole_eV": "How far joining raises the film's levels against the substrate's, from where a common vacuum level puts them."}, "search": ["the learned potential PET-MAD, with D3's dispersion, relaxed 32 placings, and has a work of separation of 0.35 J/m² for this one", "HfO₂ ends, before relaxing and in one cell of its face, in O₂, O₂ at 0.6 Å, Hf₂ at 1.1 Å, Hf₂ at 1.4 Å (the cut goes through a plane of O₄, and leaves it partly filled, with O₂)", "CuTe ends, before relaxing and in one cell of its face, in Te, Cu at 1.7 Å, Cu at 2.2 Å"], "other_endings": [], "bonding": "shortest distance across 3.17 Å (Te–O, the film's atom first); contacts within 1.17 times their covalent radii and 0.7 Å of both atoms' shortest: none", "structure": {"cell_A": [[5.037, 0.0, 0.0], [0.0, 19.935, 0.0], [0.0, 0.0, 44.8]], "symbols": "O O O O Hf Hf Hf Hf O O O O O O O O Hf Hf Hf Hf O O O O O O O O Hf Hf Hf Hf O O O O O O O O Hf Hf Hf Hf O O O O O O O O Hf Hf Hf Hf O O O O O O O O Hf Hf Hf Hf O O O O O O O O Hf Hf Hf Hf O O O O O O O O Hf Hf Hf Hf O O O O O O O O Hf Hf Hf Hf O O O O O O O O Hf Hf Hf Hf O O O O O O O O Hf Hf Hf Hf O O O O O O O O Hf Hf Hf Hf O O O O O O O O Hf Hf Hf Hf O O O O O O O O Hf Hf Hf Hf O O O O Te Cu Cu Te Te Cu Cu Te Te Cu Cu Te Te Cu Cu Te Te Cu Cu Te Te Cu Cu Te Te Cu Cu Te Te Cu Cu Te Te Cu Cu Te Te Cu Cu Te Te Cu Cu Te Te Cu Cu Te Te Cu Cu Te Te Cu Cu Te Te Cu Cu Te Te Cu Cu Te", "substrate_atoms": 168, "positions_from_the_learned_potential_A": [[2.62, 4.96, 6.71], [4.93, 19.91, 6.71], [2.21, 7.79, 6.98], [0.31, 2.81, 6.98], [3.79, 3.78, 7.74], [3.77, 8.76, 7.74], [1.55, 6.2, 7.91], [0.97, 1.21, 7.91], [2.9, 2.09, 8.32], [4.66, 7.07, 8.32], [2.6, 4.78, 9.22], [4.96, 9.77, 9.22], [0.09, 4.8, 9.04], [2.43, 9.78, 9.04], [0.43, 2.19, 9.68], [2.1, 7.17, 9.68], [3.87, 6.12, 10.19], [3.69, 1.14, 10.19], [1.3, 3.84, 10.57], [1.22, 8.82, 10.57], [4.45, 7.86, 11.07], [3.11, 2.87, 11.07], [0.05, 5.19, 11.62], [2.47, 0.21, 11.62], [2.57, 5.25, 11.79], [4.99, 0.27, 11.79], [1.86, 7.89, 12.37], [0.66, 2.9, 12.37], [3.81, 3.84, 12.83], [3.75, 8.82, 12.83], [1.23, 6.13, 13.2], [1.29, 1.15, 13.2], [3.18, 2.08, 13.66], [4.37, 7.07, 13.66], [2.51, 4.75, 14.26], [0.01, 9.73, 14.26], [5.02, 4.75, 14.38], [2.53, 9.73, 14.38], [0.66, 2.08, 14.98], [1.86, 7.07, 14.98], [3.75, 6.13, 15.44], [3.81, 1.15, 15.44], [1.29, 3.84, 15.8], [1.23, 8.82, 15.8], [4.37, 7.89, 16.27], [3.18, 2.9, 16.27], [0.01, 5.22, 16.86], [2.51, 0.23, 16.86], [2.53, 5.22, 16.99], [5.02, 0.23, 16.99], [1.86, 7.89, 17.58], [0.66, 2.9, 17.58], [3.81, 3.84, 18.05], [3.75, 8.82, 18.05], [1.23, 6.13, 18.41], [1.29, 1.15, 18.41], [3.18, 2.08, 18.87], [4.37, 7.07, 18.87], [2.47, 4.72, 19.46], [0.05, 9.71, 19.47], [4.99, 4.78, 19.63], [2.56, 9.76, 19.63], [0.59, 2.11, 20.18], [1.93, 7.1, 20.18], [3.74, 6.13, 20.66], [3.82, 1.16, 20.66], [1.18, 3.85, 21.04], [1.34, 8.83, 21.05], [4.6, 7.78, 21.58], [2.95, 2.8, 21.57], [4.95, 5.17, 22.2], [2.62, 0.19, 22.2], [2.45, 5.2, 22.03], [0.08, 0.21, 22.03], [2.12, 7.88, 22.93], [0.39, 2.9, 22.92], [3.5, 3.79, 23.32], [4.06, 8.75, 23.33], [1.24, 6.19, 23.5], [1.27, 1.22, 23.5], [2.84, 2.18, 24.26], [4.7, 7.14, 24.26], [2.41, 5.0, 24.53], [0.13, 9.97, 24.53], [2.62, 14.92, 6.71], [4.93, 9.94, 6.71], [2.21, 17.76, 6.98], [0.31, 12.77, 6.98], [3.79, 13.74, 7.74], [3.77, 18.73, 7.74], [1.55, 16.16, 7.91], [0.97, 11.18, 7.91], [2.9, 12.06, 8.32], [4.66, 17.04, 8.32], [2.6, 14.75, 9.22], [4.96, 19.73, 9.22], [0.09, 14.77, 9.04], [2.43, 19.75, 9.04], [0.43, 12.16, 9.68], [2.1, 17.14, 9.68], [3.87, 16.09, 10.19], [3.69, 11.11, 10.19], [1.3, 13.81, 10.57], [1.22, 18.79, 10.57], [4.45, 17.83, 11.07], [3.11, 12.84, 11.07], [0.05, 15.16, 11.62], [2.47, 10.18, 11.62], [2.57, 15.22, 11.79], [4.99, 10.23, 11.79], [1.86, 17.85, 12.37], [0.66, 12.87, 12.37], [3.81, 13.8, 12.83], [3.75, 18.79, 12.83], [1.23, 16.1, 13.2], [1.29, 11.12, 13.2], [3.18, 12.05, 13.66], [4.37, 17.03, 13.66], [2.51, 14.72, 14.26], [0.01, 19.7, 14.26], [5.02, 14.72, 14.38], [2.53, 19.7, 14.38], [0.66, 12.05, 14.98], [1.86, 17.03, 14.98], [3.75, 16.1, 15.44], [3.81, 11.12, 15.44], [1.29, 13.8, 15.8], [1.23, 18.79, 15.8], [4.37, 17.85, 16.27], [3.18, 12.87, 16.27], [0.01, 15.19, 16.86], [2.51, 10.2, 16.86], [2.53, 15.19, 16.99], [5.02, 10.2, 16.99], [1.86, 17.85, 17.58], [0.66, 12.87, 17.58], [3.81, 13.8, 18.05], [3.75, 18.79, 18.05], [1.23, 16.1, 18.41], [1.29, 11.12, 18.41], [3.18, 12.05, 18.87], [4.37, 17.03, 18.87], [2.46, 14.69, 19.47], [0.06, 19.67, 19.47], [4.99, 14.75, 19.63], [2.57, 19.73, 19.63], [0.58, 12.08, 20.18], [1.94, 17.07, 20.18], [3.74, 16.1, 20.66], [3.82, 11.11, 20.66], [1.17, 13.82, 21.05], [1.35, 18.81, 21.04], [4.63, 17.74, 21.58], [2.93, 12.75, 21.58], [4.94, 15.14, 22.22], [2.61, 10.15, 22.21], [2.43, 15.16, 22.03], [0.08, 10.18, 22.03], [2.15, 17.85, 22.93], [0.37, 12.86, 22.94], [3.49, 13.74, 23.31], [4.07, 18.74, 23.31], [1.24, 16.17, 23.5], [1.28, 11.18, 23.5], [2.82, 12.17, 24.3], [4.75, 17.16, 24.3], [2.43, 15.01, 24.53], [0.07, 0.06, 24.53], [3.07, 18.7, 38.09], [4.66, 17.46, 36.44], [2.14, 17.46, 35.86], [3.71, 16.21, 34.23], [3.08, 18.72, 31.19], [4.66, 17.44, 29.57], [2.15, 17.44, 29.01], [3.71, 16.18, 27.36], [4.96, 1.25, 38.09], [1.51, 0.01, 36.44], [4.03, 0.02, 35.86], [0.56, 18.7, 34.23], [4.96, 1.29, 31.1], [1.52, 0.01, 29.5], [4.05, 19.92, 28.93], [0.58, 18.62, 27.33], [3.7, 6.24, 38.09], [0.25, 5.0, 36.44], [2.77, 5.0, 35.86], [4.34, 3.75, 34.23], [3.71, 6.23, 31.03], [0.24, 4.98, 29.38], [2.77, 4.99, 28.79], [4.34, 3.72, 27.16], [1.81, 3.75, 38.09], [3.4, 2.51, 36.44], [0.88, 2.51, 35.86], [2.45, 1.26, 34.23], [1.82, 3.76, 31.04], [3.4, 2.49, 29.41], [0.88, 2.49, 28.83], [2.45, 1.16, 27.26], [0.55, 8.73, 38.09], [2.14, 7.49, 36.44], [4.66, 7.5, 35.86], [1.19, 6.24, 34.23], [0.56, 8.71, 31.08], [2.14, 7.51, 29.4], [4.65, 7.51, 28.83], [1.18, 6.27, 27.21], [4.33, 13.71, 38.09], [0.88, 12.47, 36.44], [3.4, 12.48, 35.86], [4.96, 11.22, 34.23], [4.34, 13.7, 31.22], [0.87, 12.47, 29.56], [3.39, 12.49, 29.0], [4.94, 11.31, 27.3], [2.44, 11.22, 38.09], [4.03, 9.98, 36.44], [1.51, 9.99, 35.86], [3.08, 8.73, 34.23], [2.45, 11.18, 31.16], [4.02, 9.99, 29.47], [1.51, 10.0, 28.87], [3.08, 8.79, 27.19], [1.18, 16.21, 38.09], [2.77, 14.97, 36.44], [0.26, 14.97, 35.86], [1.82, 13.72, 34.23], [1.19, 16.21, 31.23], [2.78, 14.97, 29.59], [0.25, 14.96, 29.02], [1.8, 13.73, 27.36]], "relaxed_positions_A": [[2.62, 4.96, 6.71], [4.93, 19.91, 6.71], [2.21, 7.79, 6.98], [0.31, 2.81, 6.98], [3.79, 3.78, 7.74], [3.77, 8.76, 7.74], [1.55, 6.2, 7.91], [0.97, 1.21, 7.91], [2.9, 2.09, 8.32], [4.66, 7.07, 8.32], [2.6, 4.78, 9.22], [4.96, 9.77, 9.22], [0.09, 4.8, 9.04], [2.43, 9.78, 9.04], [0.43, 2.19, 9.68], [2.1, 7.17, 9.68], [3.87, 6.12, 10.19], [3.69, 1.14, 10.19], [1.3, 3.84, 10.57], [1.22, 8.82, 10.57], [4.45, 7.86, 11.07], [3.11, 2.87, 11.07], [0.05, 5.19, 11.62], [2.47, 0.21, 11.62], [2.57, 5.25, 11.79], [4.99, 0.27, 11.79], [1.86, 7.89, 12.37], [0.66, 2.9, 12.37], [3.81, 3.84, 12.83], [3.75, 8.82, 12.83], [1.23, 6.13, 13.2], [1.29, 1.15, 13.2], [3.18, 2.08, 13.66], [4.37, 7.07, 13.66], [2.51, 4.75, 14.26], [0.01, 9.73, 14.26], [5.02, 4.75, 14.38], [2.53, 9.73, 14.38], [0.66, 2.08, 14.98], [1.86, 7.07, 14.98], [3.75, 6.13, 15.44], [3.81, 1.15, 15.44], [1.29, 3.84, 15.8], [1.23, 8.82, 15.8], [4.37, 7.89, 16.27], [3.18, 2.9, 16.27], [0.01, 5.22, 16.86], [2.51, 0.23, 16.86], [2.53, 5.22, 16.99], [5.02, 0.23, 16.99], [1.86, 7.89, 17.58], [0.66, 2.9, 17.58], [3.81, 3.84, 18.05], [3.75, 8.82, 18.05], [1.23, 6.13, 18.41], [1.29, 1.15, 18.41], [3.18, 2.08, 18.87], [4.37, 7.07, 18.87], [2.47, 4.72, 19.45], [0.05, 9.7, 19.45], [4.99, 4.77, 19.62], [2.56, 9.75, 19.63], [0.61, 2.1, 20.18], [1.91, 7.08, 20.18], [3.74, 6.13, 20.67], [3.81, 1.15, 20.67], [1.18, 3.85, 21.04], [1.34, 8.82, 21.05], [4.57, 7.8, 21.55], [2.98, 2.82, 21.53], [4.96, 5.18, 22.18], [2.6, 0.19, 22.17], [2.45, 5.2, 22.04], [0.08, 0.21, 22.03], [2.09, 7.88, 22.92], [0.42, 2.9, 22.9], [3.51, 3.77, 23.33], [4.05, 8.74, 23.34], [1.25, 6.18, 23.52], [1.26, 1.21, 23.5], [2.88, 2.13, 24.18], [4.65, 7.09, 24.2], [2.38, 4.93, 24.52], [0.18, 9.91, 24.51], [2.62, 14.92, 6.71], [4.93, 9.94, 6.71], [2.21, 17.76, 6.98], [0.31, 12.77, 6.98], [3.79, 13.74, 7.74], [3.77, 18.73, 7.74], [1.55, 16.16, 7.91], [0.97, 11.18, 7.91], [2.9, 12.06, 8.32], [4.66, 17.04, 8.32], [2.6, 14.75, 9.22], [4.96, 19.73, 9.22], [0.09, 14.77, 9.04], [2.43, 19.75, 9.04], [0.43, 12.16, 9.68], [2.1, 17.14, 9.68], [3.87, 16.09, 10.19], [3.69, 11.11, 10.19], [1.3, 13.81, 10.57], [1.22, 18.79, 10.57], [4.45, 17.83, 11.07], [3.11, 12.84, 11.07], [0.05, 15.16, 11.62], [2.47, 10.18, 11.62], [2.57, 15.22, 11.79], [4.99, 10.23, 11.79], [1.86, 17.85, 12.37], [0.66, 12.87, 12.37], [3.81, 13.8, 12.83], [3.75, 18.79, 12.83], [1.23, 16.1, 13.2], [1.29, 11.12, 13.2], [3.18, 12.05, 13.66], [4.37, 17.03, 13.66], [2.51, 14.72, 14.26], [0.01, 19.7, 14.26], [5.02, 14.72, 14.38], [2.53, 19.7, 14.38], [0.66, 12.05, 14.98], [1.86, 17.03, 14.98], [3.75, 16.1, 15.44], [3.81, 11.12, 15.44], [1.29, 13.8, 15.8], [1.23, 18.79, 15.8], [4.37, 17.85, 16.27], [3.18, 12.87, 16.27], [0.01, 15.19, 16.86], [2.51, 10.2, 16.86], [2.53, 15.19, 16.99], [5.02, 10.2, 16.99], [1.86, 17.85, 17.58], [0.66, 12.87, 17.58], [3.81, 13.8, 18.05], [3.75, 18.79, 18.05], [1.23, 16.1, 18.41], [1.29, 11.12, 18.41], [3.18, 12.05, 18.87], [4.37, 17.03, 18.87], [2.46, 14.68, 19.45], [0.06, 19.67, 19.45], [4.99, 14.74, 19.62], [2.57, 19.72, 19.62], [0.6, 12.07, 20.18], [1.92, 17.06, 20.18], [3.74, 16.1, 20.67], [3.81, 11.1, 20.67], [1.17, 13.81, 21.04], [1.34, 18.81, 21.03], [4.6, 17.75, 21.55], [2.96, 12.76, 21.56], [4.94, 15.13, 22.18], [2.61, 10.15, 22.19], [2.44, 15.16, 22.02], [0.08, 10.18, 22.03], [2.12, 17.86, 22.92], [0.4, 12.87, 22.93], [3.5, 13.73, 23.32], [4.05, 18.73, 23.32], [1.24, 16.17, 23.48], [1.28, 11.16, 23.51], [2.86, 12.12, 24.25], [4.7, 17.12, 24.23], [2.4, 14.97, 24.51], [0.09, 0.02, 24.52], [3.08, 18.7, 38.3], [4.67, 17.46, 36.65], [2.15, 17.47, 36.07], [3.72, 16.21, 34.44], [3.1, 18.75, 31.23], [4.68, 17.45, 29.63], [2.16, 17.42, 29.08], [3.73, 16.18, 27.42], [4.97, 1.26, 38.3], [1.52, 0.02, 36.65], [4.04, 0.03, 36.07], [0.57, 18.7, 34.44], [5.0, 1.31, 31.12], [1.54, 0.01, 29.53], [4.06, 19.91, 28.96], [0.62, 18.6, 27.37], [3.71, 6.24, 38.3], [0.26, 5.0, 36.65], [2.78, 5.01, 36.07], [4.34, 3.75, 34.44], [3.71, 6.24, 31.0], [0.24, 4.98, 29.36], [2.76, 4.98, 28.75], [4.37, 3.71, 27.14], [1.82, 3.75, 38.3], [3.41, 2.51, 36.65], [0.89, 2.52, 36.07], [2.46, 1.26, 34.44], [1.83, 3.78, 31.03], [3.42, 2.5, 29.43], [0.9, 2.48, 28.82], [2.5, 1.15, 27.26], [0.56, 8.74, 38.3], [2.15, 7.49, 36.65], [4.67, 7.5, 36.07], [1.2, 6.25, 34.44], [0.55, 8.7, 31.08], [2.13, 7.52, 29.39], [4.64, 7.55, 28.79], [1.17, 6.29, 27.19], [4.34, 13.72, 38.3], [0.89, 12.48, 36.65], [3.41, 12.48, 36.07], [4.97, 11.23, 34.44], [4.34, 13.69, 31.28], [0.85, 12.47, 29.59], [3.37, 12.5, 29.05], [4.91, 11.34, 27.33], [2.45, 11.23, 38.3], [4.04, 9.99, 36.65], [1.52, 9.99, 36.07], [3.09, 8.74, 34.44], [2.42, 11.17, 31.19], [4.0, 9.99, 29.5], [1.48, 10.02, 28.88], [3.04, 8.84, 27.17], [1.19, 16.21, 38.3], [2.78, 14.97, 36.65], [0.26, 14.98, 36.07], [1.83, 13.72, 34.44], [1.2, 16.22, 31.3], [2.78, 14.97, 29.67], [0.26, 14.98, 29.11], [1.8, 13.76, 27.42]], "largest_force_eV_per_A": 0.069}, "notes_on_the_results": {"known_limit": "Against measurements of liquid metals on crystals with a gap, this method's works of separation did worse than predicting no change. They are those of ideal, clean faces, and can be many times the measured ones, above all on diamond, SiC and nitrides. ", "warnings": ["HfO₂'s bare levels, and so the dipole, are those of its partly filled plane, and may be far from a real surface's. So may the line-up, where the crystals hardly bond."]}, "run_times": ["structure search with the learned potential PET-MAD and D3 (232 atoms): 501 s on 16 vCPUs (AMD EPYC).", "r²SCAN+rVV10 potentials and edges of a bulk crystal in our DFT code (24 atoms): 12 s on 16 vCPUs (Intel Xeon).", "HSE06 band edges of a bulk crystal in our DFT code (24 atoms): 25 s on 60 vCPUs (AMD EPYC).", "r²SCAN+rVV10 relaxation of a slab in our DFT code, 3 runs (64 to 232 atoms): 104 to 4,108 s each on 16 vCPUs (AMD EPYC, Intel Xeon).", "r²SCAN+rVV10 single point of a slab in our DFT code (232 atoms): 509 s on 60 vCPUs (AMD EPYC).", "r²SCAN+rVV10 single point of a slab in our DFT code, 2 runs (64 to 168 atoms): 50 to 548 s each on 16 vCPUs (Intel Xeon)."]}